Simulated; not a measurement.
{"formula": "Bi6TiV2O16", "space_group": "C2", "property": "orbital make-up of the electronic states", "method": {"name": "r²SCAN, with Löwdin's projections of the states", "program": "our DFT code", "known_error": "In our tests on 61 crystals, our DFT code and VASP agreed within 0.05 eV on a centre and 1 point on a share nine times in ten, but another choice of orbitals often changes a share by 10 to 60% of itself, and typically moves a centre by 0.1 eV, or by 0.3 for an early metal's d and 0.7 for a metal's p."}, "notes": ["Our DFT code projects the states on free atoms' orbitals, made orthogonal by Löwdin's method, and our own script averages over energy, so counts and shares are approximate.", "A shell's centre is the mean energy of the middle 80% of its filled states, over all its element's atoms, and its marks are the means around their 10% and 90% points. Its count includes its share of the bonds, so a formally empty shell has one too.", "What a shell has below the lowest energy that is counted, as in the 2s bands of N, O and F, is left out, so its count can be short.", "Energies are from the valence-band top, and states are counted down to −12 eV, or −17 for Bi 6s. A shell may have gaps between its marks, so its centre is a mean and needn't be a level. Weight in a distant band can pull a mark far out, and the centre too.", "The shares of the highest filled and the lowest empty state are means over any states that are degenerate with them. Those within 0.3 eV can differ, since a flatter band nearby can outweigh that state.", "The rest of the states lies in shells that aren't named, such as most elements' outer s, or in no orbital, as between the atoms. Most metals' empty p shells aren't projected on, so their neighbours' counts and shares take in part of that weight.", "These states are calculated without spin–orbit coupling, which would split Bi 6p."], "structure": {"cell": {"a": 15.642, "b": 5.554, "c": 11.473, "beta": 133.17}, "sites": [["Bi", "4c", 0.0059, 0, 0.3481], ["Bi", "4c", 0.164, 0.4983, 0.6794], ["Bi", "4c", 0.1757, 0.5588, 0.0157], ["Ti", "2a", 0, 0.966, 0], ["V", "4c", 0.1341, 0.4544, 0.2794], ["O", "2b", 0, 0.2461, 0.5], ["O", "2b", 0, 0.7611, 0.5], ["O", "4c", 0.0443, 0.6943, 0.1606], ["O", "4c", 0.0575, 0.1956, 0.1632], ["O", "4c", 0.1468, 0.4368, 0.4359], ["O", "4c", 0.1468, 0.7355, 0.8224], ["O", "4c", 0.1473, 0.915, 0.0664], ["O", "4c", 0.1499, 0.2307, 0.8182], ["O", "4c", 0.263, 0.4749, 0.3267]], "relaxed_in": "r²SCAN", "starting_structure": "a guess, made by putting other elements into another crystal's structure, and relaxing or resizing it with learned potentials"}, "values": {"filled_shells": {"Bi 6s": {"electrons_per_atom": 1.8, "centre_eV": -7.97, "lower_mark_eV": -9.8, "upper_mark_eV": -0.8}, "Bi 6p": {"electrons_per_atom": 1.3, "centre_eV": -3.38, "lower_mark_eV": -4.8, "upper_mark_eV": -1.1}, "Ti 3d": {"electrons_per_atom": 1.9, "centre_eV": -3.4, "lower_mark_eV": -4.7, "upper_mark_eV": -1.4}, "V 3d": {"electrons_per_atom": 3.0, "centre_eV": -3.46, "lower_mark_eV": -4.6, "upper_mark_eV": -1.9}, "O 2p": {"electrons_per_atom": 4.9, "centre_eV": -2.44, "lower_mark_eV": -4.8, "upper_mark_eV": -0.7}}, "shares_within_0.3_eV_of_the_valence_band_top_percent": {"O 2p": 75, "Bi 6s": 15, "Bi 6p": 5, "V 3d": 2, "Ti 3d": 1, "the rest": 2}, "shares_within_0.3_eV_of_the_conduction_band_bottom_percent": {"Ti 3d": 43, "V 3d": 40, "O 2p": 12, "Bi 6p": 2, "the rest": 2}, "shares_of_the_highest_filled_state_percent": {"O 2p": 77, "Bi 6s": 16, "Bi 6p": 3, "V 3d": 1, "the rest": 3}, "shares_of_the_lowest_empty_state_percent": {"Ti 3d": 40, "V 3d": 37, "O 2p": 9, "Bi 6p": 9, "the rest": 5}}, "ground_state": {"method": "r²SCAN", "program": "our DFT code", "energy_above_hull_meV_per_atom": 0, "magnetic_order": "none"}, "notes_on_the_results": {"notes": ["The remaining notes are on the crystal's structure and ground state.", "Without spin–orbit coupling, a wide gap in r²SCAN of an oxide of Bi is typically within about 10% of the measured edge of absorption."]}, "run_times": {"this_property": ["Our DFT code, r²SCAN single point with density of states (25 atoms, 5×5×5 k-mesh, 11×11×11 k-mesh for the density of states): 4.2 min on 16 vCPUs (AMD EPYC)."]}}